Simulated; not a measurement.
{"formula": "Rh2SbTe3", "space_group": "Pm", "property": "Bader charges", "method": {"name": "r²SCAN, with Bader's analysis of the density", "program": "our DFT code", "known_error": "In our tests on over 100 crystals, our DFT code's and VASP's mean charges of an element differed by 0.01 e in the median, and by about 0.3 e at most, in perchlorates, where our DFT code's match a calculation with all the electrons."}, "notes": ["Sites are numbered by element in the order of the structure's list, and are given only where an element's atoms differ by 0.05 e or more.", "A Bader charge is not an oxidation state: in a salt it's usually smaller, and in an alloy it also counts how the atoms share the space.", "Our own script averages the atoms' charges, and gives any maximum of the density on a bond between two like atoms of a non-metal or metalloid to those atoms.", "Electrons between the atoms, as in an electride, count as an atom's unless the density has a maximum there.", "The values leave out spin–orbit coupling."], "values": {"mean_charges_e": {"Rh": -0.3, "Sb": 0.43, "Te": 0.05}, "charges_of_unlike_sites_e": {"Rh1": -0.27, "Rh2": -0.33, "Te1": -0.06, "Te2": 0.12, "Te3": 0.1}, "mean_basin_volumes_Å3": {"Rh": 18.6, "Sb": 24.3, "Te": 26.8}}, "structure": {"cell": {"a": 5.407, "b": 4.073, "c": 6.448, "beta": 90.41}, "sites": [["Rh", "1a", 0, 0, 0], ["Rh", "1b", 0.495, 0.5, 0.5033], ["Sb", "1a", 0.2223, 0, 0.6351], ["Te", "1a", 0.787, 0, 0.3741], ["Te", "1b", 0.2788, 0.5, 0.1352], ["Te", "1b", 0.7192, 0.5, 0.8682]], "relaxed_in": "r²SCAN", "starting_structure": "a guess, made by putting other elements into another crystal's structure, and relaxing or resizing it with learned potentials"}, "ground_state": {"method": "r²SCAN", "program": "our DFT code", "energy_above_hull_meV_per_atom": 22, "magnetic_order": "none"}, "run_times": {"this_property": ["Our DFT code, r²SCAN single point with Bader charges (6 atoms, 630 k-points): 50 s on 4 vCPUs (AMD EPYC)."]}}